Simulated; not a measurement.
{"formula": "Ra2SrRuO6", "space_group": "Fm-3m", "property": "Bader charges", "method": {"name": "r²SCAN, with Bader's analysis of the density", "program": "our DFT code", "known_error": "In our tests on over 100 crystals, our DFT code's and VASP's mean charges of an element differed by 0.01 e in the median, and by about 0.3 e at most, in perchlorates, where our DFT code's match a calculation with all the electrons."}, "notes": ["A Bader charge is not an oxidation state: in a salt it's usually smaller, and in an alloy it also counts how the atoms share the space.", "Our own script averages the atoms' charges, and gives any maximum of the density on a bond between two like atoms of a non-metal or metalloid to those atoms.", "Electrons between the atoms, as in an electride, count as an atom's unless the density has a maximum there.", "The values leave out spin–orbit coupling.", "The remaining notes are on the crystal's structure and ground state.", "Nearly all the compounds of Ra from which the hull is built are copies of like elements' compounds, so a missing competing phase is likelier than usual.", "Without a U, r²SCAN can turn an insulating oxide or halide with moments into a metal.", "The magnetic orders were compared without spin–orbit coupling, which is strong on Ru, and can change which is lowest.", "r²SCAN can give a metal moments that are too large, or that the real one lacks, and can choose the wrong order."], "caution": "The crystal's structure or ground state is in some doubt; see the notes after the results.", "values": {"mean_charges_e": {"Ra": 1.63, "Sr": 1.57, "Ru": 2.27, "O": -1.18}, "mean_basin_volumes_Å3": {"Ra": 26.7, "Sr": 14.9, "Ru": 9.1, "O": 13.8}}, "structure": {"cell": {"a": 8.627}, "sites": [["Ra", "8c", 0.25, 0.25, 0.25], ["Sr", "4a", 0, 0, 0], ["Ru", "4b", 0.5, 0.5, 0.5], ["O", "24e", 0.2778, 0, 0]], "relaxed_in": "r²SCAN", "starting_structure": "a guess, made by putting other elements into another crystal's structure, with its cell estimated from like compounds, by learned potentials and a fit to DFT's volumes"}, "ground_state": {"method": "r²SCAN", "program": "our DFT code", "energy_above_hull_meV_per_atom": 0, "magnetic_order": "antiferromagnetic"}, "notes_on_the_results": {"notes": ["The remaining notes are on the crystal's structure and ground state.", "The Ru ions lie on a symmetry axis and, by a rough count from the net moment, may have their d level partly filled. Uniform strains that split it led to no clearly lower state, but no run started from a Jahn–Teller distortion that alternates from ion to ion. So r²SCAN could have missed a gap that needs such a distortion, or an order of the orbitals or charges.", "In its magnetic order, a distortion strains the crystal by up to 0.5% and shifts atoms by up to 0.02 Å, which is averaged out in the structure that is given."]}, "run_times": {"this_property": ["Our DFT code, r²SCAN single point with Bader charges (20 atoms, 256 k-points, spin-polarised): 28 s on 16 vCPUs (Intel Xeon)."]}}